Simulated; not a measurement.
{"series": "Adsorption of ClF3 on β-Ga₂O₃(010)", "what_changes": "how the surface is ended", "about": "These values are gathered from the members' own records, and the series may have further members that aren't given here. A pair of members is compared in the methods that have both. The methods disagree on it if two put it in opposite orders, each by more than any stated margin, and it's otherwise too close to tell if one is within that margin. Signs are counted likewise. A percentage is null where the mean size is within the margin. Agreement between methods doesn't show that they're right.", "quantities": [{"quantity": "adsorption energy, in eV", "methods_and_checks": ["Plane-wave PAW DFT, with one adsorbate in a periodic slab's cell. A learned potential proposed the poses, r²SCAN+rVV10 relaxed the best, and the other functionals took its lowest structure, which they relaxed again on metals and left as it was elsewhere, so another form may be lower in them. Each value is for the lowest structure found in which the adsorbate stays whole, counted from the clean slab and the free adsorbate, and is negative for binding. A member that reacted in every start, or in effect in its lowest structure, is missing. Reactions weren't searched for and no barrier was calculated, so a member with no remark on a lower product may be only metastable too. Members can also differ in their cell, as each one's coverage shows, and unlike surfaces in their slab's thickness and in how fully they're ended."], "members": [{"member": "bare β-Ga₂O₃(010)", "note": "0.7 per nm²; F bonded to the surface's Ga at 2.07 Å; counted from a metastable form of the clean slab; the search also met a lower product of a reaction, at -6.55 eV in r²SCAN+rVV10; that product may have a partly filled band, so its energy may depend more than usual on the coverage; its class is unchecked against measurements", "r²SCAN+rVV10": -1.34, "rev-vdW-DF2": -1.1, "RPBE-D3": -0.75, "HSE06-D3": -0.88, "ωB97M-V": -0.96}, {"member": "fluorinated β-Ga₂O₃(010), with 2.9 terminal F and 8.7 bridging F per nm²", "note": "0.7 per nm²; F bonded to the surface's Ga at 1.88 Å; counted from a metastable form of the clean slab; its class is unchecked against measurements", "r²SCAN+rVV10": -1.45, "rev-vdW-DF2": -1.18, "RPBE-D3": -0.88, "HSE06-D3": -1.18, "ωB97M-V": -1.29}, {"member": "hydroxylated β-Ga₂O₃(010), with 5.8 terminal OH and 5.8 bridging OH per nm²", "note": "0.7 per nm²; F bonded to the surface's Ga at 1.93 Å, with 1 Cl–F bond much stretched; counted from a metastable form of the clean slab; the search also met a lower product of a reaction, at -2.56 eV in r²SCAN+rVV10; its class is unchecked against measurements; its own record has a doubt", "r²SCAN+rVV10": -1.27, "rev-vdW-DF2": -1.13, "RPBE-D3": -0.94, "HSE06-D3": -0.92, "ωB97M-V": -0.92}], "agreement": {"margin": 0.05, "all methods": {"on_each_member's_sign": {"agree": 3, "disagree": 0}, "on_each_pair's_order": {"agree": 1, "disagree": 2}}, "rev-vdW-DF2 against r²SCAN+rVV10": {"on_each_member's_sign": {"agree": 3, "disagree": 0}, "on_each_pair's_order": {"agree": 1, "disagree": 0, "too_close_to_tell": 2}, "mean_difference": 0.217, "mean_absolute_difference_as_percent_of_the_mean_size": 16.0, "mean_absolute_difference_in_changes_between_members_as_percent_of_their_mean_size": 72.2}, "RPBE-D3 against r²SCAN+rVV10": {"on_each_member's_sign": {"agree": 3, "disagree": 0}, "on_each_pair's_order": {"agree": 1, "disagree": 2}, "mean_difference": 0.497, "mean_absolute_difference_as_percent_of_the_mean_size": 36.7, "mean_absolute_difference_in_changes_between_members_as_percent_of_their_mean_size": 144.4}, "HSE06-D3 against r²SCAN+rVV10": {"on_each_member's_sign": {"agree": 3, "disagree": 0}, "on_each_pair's_order": {"agree": 2, "disagree": 0, "too_close_to_tell": 1}, "mean_difference": 0.36, "mean_absolute_difference_as_percent_of_the_mean_size": 26.6, "mean_absolute_difference_in_changes_between_members_as_percent_of_their_mean_size": 105.6}, "ωB97M-V against r²SCAN+rVV10": {"on_each_member's_sign": {"agree": 3, "disagree": 0}, "on_each_pair's_order": {"agree": 2, "disagree": 0, "too_close_to_tell": 1}, "mean_difference": 0.297, "mean_absolute_difference_as_percent_of_the_mean_size": 21.9, "mean_absolute_difference_in_changes_between_members_as_percent_of_their_mean_size": 122.2}}}]}